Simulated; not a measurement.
{"formula": "Li2SiSeS2", "space_group": "Cmc2_1", "property": "effective masses", "method": {"name": "r²SCAN without spin–orbit coupling or phonons, as the bare bands' conductivity masses, averaged over each edge's carriers at 300 K", "program": "The DFT code and BoltzTraP2 26.3.1", "known_error": "In our tests against HSE06 with spin–orbit coupling, r²SCAN's mean masses were 8% off for the electrons of 12 semiconductors and 13% off for the holes of nine, which were mostly too light."}, "notes": ["A carrier's mass is the harmonic mean over directions.", "The distance to the next band is the least at one k-point, among the states within 0.1 eV of the edge.", "Coordinates of k are in the reciprocal axes of the conventional cell.", "The remaining notes are on the crystal's structure and ground state.", "The gap in r²SCAN is typically 20 to 30% too narrow, by our tests."], "caution": "Some of these results are doubtful; see the notes after them.", "values": {"electron_mass_mₑ": 0.68, "electron_masses_by_direction_mₑ": {"along c": 0.5, "along a": 0.73, "along b": 0.95}, "electron_density_of_states_mass_mₑ": 1.7, "effective_density_of_conduction_states_at_300_K_per_cm3": 5.5e+19, "conduction_bottom_at": "near k = (1, 0.29, 0.33)", "distance_to_the_next_conduction_band_eV": 0.22, "hole_mass_mₑ": 2.1, "hole_masses_by_direction_mₑ": {"along c": 1.4, "along b": 2.9, "along a": 2.9}, "hole_density_of_states_mass_mₑ": 5.9, "effective_density_of_valence_states_at_300_K_per_cm3": 3.6e+20, "valence_top_at": "near k = (0, 0, 0.47)", "distance_to_the_next_valence_band_eV": 0.0}, "structure": {"cell": {"a": 11.612, "b": 6.856, "c": 6.245}, "sites": [["Li", "8b", 0.1727, 0.1474, 0], ["Si", "4a", 0, 0.3279, 0.4669], ["Se", "4a", 0, 0.351, 0.8454], ["S", "8b", 0.1525, 0.1887, 0.3824]], "relaxed_in": "r²SCAN", "starting_structure": "a guess, made by putting other elements into another crystal's structure, and relaxing or resizing it with learned potentials"}, "ground_state": {"method": "r²SCAN", "program": "dft", "energy_above_hull_meV_per_atom": 1, "magnetic_order": "none"}, "notes_on_the_results": {"notes": ["HSE06 puts the valence top at Γ, so the holes' masses may differ from these."]}, "run_times": {"this_property": ["r²SCAN single point with band energies, 2 runs (12 atoms, 36 k-points): 6 s (bands at 2 k-points) and 15 s (bands at 47 k-points) on 4 vCPUs (AMD EPYC).", "r²SCAN single point with band energies, 5 runs (12 atoms, 36 k-points): from 9 s (bands at 275 k-points) to 13 s (bands at 320 k-points) on 16 vCPUs (AMD EPYC), summing to 56 s.", "BoltzTraP2, band interpolation and Boltzmann transport (12 atoms, 6 bands, 773 irreducible k-points): 26 s on 4 vCPUs (Intel Xeon).", "Together these used 18 vCPU-minutes."]}}